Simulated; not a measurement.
{"material": "amorphous Ge₂₄Ga₁₃S₃₇.₈Te₂₅.₂", "family": "chalcogenide glasses", "design": {"Ge": 24, "As": 0, "Sb": 0, "Si": 0, "Ga": 13, "chalcogens": {"S": 60, "Te": 40}}, "nominal_atomic_percent": {"Ge": 24, "Ga": 13, "S": 37.8, "Te": 25.2}, "method": "One small cell of this glass, which a learned potential quenched from the melt. r²SCAN-D3 in the DFT code relaxed the atoms without spin, in a cell whose volume the potential had set, and HSE06 was run on the result. A gap lies between a cell's highest filled and lowest empty levels at Γ. The gap without tail states leaves about four orbitals per hundred atoms out of each band. The formation energy is from the elements' crystals, with no correction. The quench is many orders of magnitude faster than any real melt's, and the glass has no hydrogen or pores, so a deposited film may be denser or lighter. This composition may crystallise or unmix when it is really melted. In tests r²SCAN-D3 lowered the potential's resting cells by 20 to 75 meV/atom, so the potential's structures are approximate.", "check_against_measurements": "None of these values has been checked against measurements.", "atoms_in_the_cell": {"Ga": 10, "Ge": 19, "S": 30, "Te": 20}, "shows_crystalline_order": false, "formation_energy_ev_per_atom": -0.262, "r2scan_gap_ev": 0.72, "r2scan_gap_without_tail_states_ev": 1.323, "hse06_gap_ev": 1.138, "hse06_gap_without_tail_states_ev": 1.785, "relaxation": {"converged": true, "steps": 18, "energy_change_ev": -2.298, "largest_force_left_ev_per_angstrom": 0.026}, "structure_from_the_learned_potential": {"cubic_cell_side_angstrom": 13.106, "positions_angstrom": {"Ga": [[7.609, 9.75, 5.767], [7.816, 0.566, 6.165], [0.874, 8.993, 4.584], [12.567, 8.169, 1.543], [9.983, 0.342, 3.395], [4.853, 1.245, 12.509], [3.031, 3.429, 8.539], [9.921, 5.008, 9.92], [10.586, 8.174, 11.452], [9.016, 2.011, 8.74]], "Ge": [[8.359, 7.457, 8.217], [0.844, 1.601, 7.962], [12.182, 2.483, 1.076], [3.053, 5.364, 11.551], [8.268, 11.453, 8.413], [7.273, 12.34, 10.581], [11.547, 6.266, 4.416], [2.657, 3.189, 1.51], [5.142, 5.986, 8.457], [9.217, 10.489, 0.582], [7.371, 6.784, 11.513], [10.955, 0.205, 12.535], [0.94, 9.044, 10.761], [10.635, 10.029, 3.846], [1.589, 6.515, 7.756], [4.091, 9.461, 6.343], [0.021, 2.841, 4.616], [4.905, 4.255, 1.298], [1.157, 11.141, 8.003]], "S": [[5.921, 8.224, 6.108], [7.134, 8.429, 10.004], [7.726, 4.84, 10.499], [11.425, 4.415, 11.513], [12.759, 7.764, 12.248], [3.409, 5.113, 6.998], [10.544, 7.16, 9.372], [9.29, 9.581, 7.349], [12.983, 9.427, 8.775], [6.253, 2.83, 0.245], [7.956, 1.016, 4.029], [12.41, 1.62, 6.347], [0.242, 5.055, 5.097], [0.858, 3.451, 9.229], [6.672, 11.714, 6.628], [11.29, 2.43, 3.286], [0.376, 12.907, 9.218], [8.473, 9.596, 3.678], [11.132, 6.537, 2.255], [10.386, 3.681, 8.176], [9.417, 12.862, 1.184], [4.553, 4.158, 10.087], [11.784, 8.492, 5.239], [2.423, 7.94, 5.931], [11.021, 11.977, 4.781], [11.571, 10.214, 1.804], [1.431, 8.167, 2.577], [9.058, 7.277, 12.88], [9.656, 0.078, 7.574], [2.967, 1.526, 7.302]], "Te": [[2.318, 1.746, 12.501], [5.169, 0.615, 9.981], [8.056, 5.59, 3.059], [6.339, 10.48, 12.26], [5.241, 12.22, 1.061], [2.843, 10.595, 1.102], [3.868, 11.383, 4.633], [5.125, 6.566, 13.037], [9.399, 5.228, 5.466], [0.648, 4.691, 1.2], [1.668, 11.337, 11.871], [3.141, 7.611, 9.918], [6.681, 2.431, 7.606], [9.993, 3.758, 0.187], [8.757, 1.348, 11.285], [2.27, 1.843, 3.69], [1.13, 11.586, 5.206], [3.699, 10.67, 8.627], [5.594, 4.671, 3.776], [10.345, 10.81, 11.189]]}}, "structure_relaxed_by_dft": {"cubic_cell_side_angstrom": 13.106, "positions_angstrom": {"Ga": [[7.549, 9.804, 5.79], [7.846, 0.746, 5.981], [0.811, 8.903, 4.554], [12.444, 8.046, 1.529], [10.219, 0.364, 3.398], [4.923, 1.295, 12.497], [2.97, 3.398, 8.428], [10.1, 4.951, 10.09], [10.532, 8.188, 11.536], [8.771, 2.124, 8.743]], "Ge": [[8.392, 7.396, 8.383], [0.826, 1.559, 7.949], [12.59, 2.43, 1.18], [3.164, 5.317, 11.298], [8.081, 11.607, 8.265], [7.15, 12.179, 10.5], [11.316, 6.132, 4.467], [2.697, 3.347, 1.532], [5.245, 5.693, 8.288], [9.303, 10.661, 0.638], [7.426, 6.645, 11.663], [11.057, 0.783, 12.376], [1.248, 9.123, 10.86], [10.585, 9.957, 3.922], [1.678, 6.617, 7.827], [3.994, 9.539, 6.279], [0.115, 2.948, 4.659], [5.033, 4.125, 1.469], [1.112, 11.115, 7.902]], "S": [[5.856, 8.322, 6.104], [7.044, 8.238, 10.136], [7.866, 4.779, 10.591], [11.546, 4.638, 11.778], [12.626, 7.795, 12.383], [3.336, 5.057, 6.915], [10.546, 7.137, 9.469], [9.081, 9.695, 7.545], [0.101, 9.331, 8.72], [6.367, 2.63, 0.544], [8.131, 0.983, 3.823], [12.471, 1.622, 6.269], [0.122, 5.163, 5.203], [0.838, 3.351, 9.231], [6.626, 11.841, 6.477], [11.449, 2.445, 3.312], [0.021, 12.793, 8.912], [8.451, 9.486, 3.743], [10.983, 6.445, 2.312], [10.5, 3.493, 8.439], [9.836, 13.039, 1.137], [4.592, 3.97, 9.946], [11.724, 8.409, 5.288], [2.439, 7.921, 5.862], [10.992, 11.886, 4.916], [11.538, 10.141, 1.92], [1.335, 8.151, 2.544], [9.003, 7.328, 13.039], [9.507, 0.154, 7.607], [2.931, 1.413, 7.324]], "Te": [[2.456, 1.96, 12.513], [5.038, 0.469, 10.055], [7.891, 5.761, 3.244], [6.44, 10.348, 12.247], [5.179, 12.097, 0.895], [2.645, 10.892, 0.878], [3.683, 11.243, 4.337], [5.122, 6.387, 13.042], [9.289, 4.918, 5.536], [0.653, 4.815, 1.433], [1.375, 11.712, 11.716], [3.595, 7.507, 9.613], [6.764, 2.742, 7.202], [10.215, 3.372, 0.172], [8.487, 1.184, 11.244], [2.488, 2.171, 3.885], [1.021, 11.519, 5.051], [3.642, 11.006, 8.416], [5.434, 4.746, 3.926], [10.31, 10.754, 11.222]]}}, "run_times": ["a learned potential's quench at 0.5 K/ps in LAMMPS, 4 melts to a run, 4 runs (400 to 401 atoms): 5,270 to 5,326 s each on 4 vCPUs (AMD EPYC).", "a learned potential's quench of 6 small cells in LAMMPS (79 atoms): 298 s on 4 vCPUs (Intel Xeon).", "r²SCAN-D3 relaxation, 6 runs (79 to 81 atoms): 78 to 659 s each on 16 vCPUs (AMD EPYC, Intel Xeon).", "r²SCAN-D3 single point, 6 runs (79 to 81 atoms): 8 to 22 s each on 16 vCPUs (AMD EPYC, Intel Xeon).", "HSE06 single point, 6 runs (79 to 81 atoms): 25 to 54 s each on 16 vCPUs (AMD EPYC, Intel Xeon)."]}